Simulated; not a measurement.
{"property": "ideal tensile strength", "host": "Ru", "host_structure": "hcp", "load": "tension along [0 0 0 1]", "guest": "Mg on 1 of 16 Ru sites", "cell": "Ru15Mg", "series": ["The ideal strength of hcp Ru in tension along [0 0 0 1], with a guest on 1 of 16 Ru sites", "The ideal strength of hcp Ru in tension along [0 0 0 1], by its share of Mg on Ru sites"], "definition": "The crystal is stretched along [0 0 0 1], which is z, with its atoms and the other five stresses relaxed. The x axis is along [2 -1 -1 0]. The guests form an ordered, neutral superlattice, whether or not so much would dissolve. Its planes of guests can set the peak, so a random solution's strength may be quite different. The ideal strength is the first peak of the true stress against the engineering strain, along a path that keeps the cell's periodicity and the symmetry that the load leaves. It is an upper bound for a crystal with no defects, and real ones usually fail far below it.", "method": "r²SCAN, PBEsol and RPBE each relaxed the crystal and followed its own path, in VASP 6.6.1 (a patched build), in a cell of 16 atoms with 486 k-points and Methfessel–Paxton smearing of 0.2 eV. All values are from plane waves to 600 eV and the PAW datasets Ru_sv_GW and Mg. Stresses were corrected for the basis's Pulay stress. An optimiser of ours relaxed whatever the load's symmetry leaves free, until what was left should change the stress by about 1% or 0.02 GPa, though a point, even the peak, can be some 6% high where the crystal is about to give way. The highest point was then nudged, within that symmetry, and relaxed again more tightly. A fall of under 2% or 0.12 GPa isn't counted as a peak. The peak is the highest calculated point, so its strain can be off by half a step, and its stress can be about 2% low. The runs had no spin. With no load, the cell was also relaxed from a shake, which found nothing over 0.015 eV lower. The pure host that it's compared with was followed in the same supercell, with only the symmetry of the guest's site, so that it too can give way by a soft phonon that those allow. The pure host's path, on its own usual k-mesh, was tested near its highest stress, and further back if it was unstable there. The test took the phonons by finite displacements (Phonopy), at the 18 wavevectors of a supercell of 36 atoms with 216 k-points, and long waves in every direction from the elastic constants under that stress. It misses instabilities at other wavevectors, and any that has healed by that strain. Wavevectors are in the conventional cell's reciprocal vectors. There is no spin–orbit coupling, zero-point motion or temperature.", "known_errors": "Values of this sort haven't been checked against measurements. In a sample of cases, a finer k-mesh with less smearing moved most peaks by under 1%, but several metals' by up to 7%. Where a curve pauses, the mesh can also decide whether that pause counts as the first peak, and so change the value severalfold. Single points in a second code, our DFT code, on the same structures gave most peak stresses within 2%, and all over 1 GPa within 6%. A metal's first slope is less certain than its peak. In tests of a metal with a guest, the finer mesh moved changes from the pure host of under 20% by up to 2 percentage points, so a smaller change means little.", "doubts": ["Some of these results are doubtful; see the notes after them."], "peak_stress_GPa": {"r2SCAN": 30.9, "PBEsol": 33.5, "RPBE": 27.7}, "agreement": "The methods span 5.8 GPa, or 19% of their mean size.", "strain_at_the_peak_percent": {"r2SCAN": 15.0, "PBEsol": 15.0, "RPBE": 15.0}, "how_the_path_ends": {"r2SCAN, PBEsol and RPBE": "The stress passes through a smooth peak."}, "earlier_instability": "Whether a distortion that the path forbids sets in earlier wasn't tested. In r²SCAN, in the pure host, the path becomes unstable at about 7.2% strain and 34.7 GPa, which is 65% of its highest stress of 53.2 in its own cell, by a soft phonon at q = (0, 0.333, 0). So the guest's cell may not reach its peak either.", "pure_host_peak_stress_on_the_same_k_points_GPa": {"r2SCAN": 45.5, "PBEsol": 47.7, "RPBE": 39.8}, "change_from_the_pure_host_percent": {"r2SCAN": -32.0, "PBEsol": -29.7, "RPBE": -30.3}, "agreement_on_the_change": "The methods agree on the sign. They span 2.3 percentage points, or 8% of their mean size.", "unstrained_crystal": {"space_group": "P-6m2 (187)", "conventional_cell_to_which_the_indices_refer_as_a_mean_over_the_supercell": {"r2SCAN": {"a_ang": 2.711, "c_ang": 4.286, "gamma": 120.0}, "PBEsol": {"a_ang": 2.699, "c_ang": 4.273, "gamma": 120.0}, "RPBE": {"a_ang": 2.743, "c_ang": 4.34, "gamma": 120.0}}, "volume_that_the_guest_adds_good_to_about_1_r2SCAN_ang3": 2.4, "structure_r2SCAN": {"cell_ang": [[5.422, 0.0, 0.0], [-2.711, 4.695, 0.0], [0.0, 0.0, 8.572]], "atoms_ang": ["Ru 1.361 0.779 3.263", "Ru 0.000 1.565 5.358", "Ru 1.361 0.779 7.452", "Ru -1.362 3.909 1.072", "Ru 0.000 3.137 3.263", "Ru -1.376 3.901 5.358", "Ru 0.000 3.137 7.452", "Ru 2.711 1.573 1.072", "Ru 4.061 0.779 3.263", "Ru 2.711 1.589 5.358", "Ru 4.061 0.779 7.452", "Ru 1.362 3.909 1.072", "Ru 2.711 3.130 3.197", "Ru 1.376 3.901 5.358", "Ru 2.711 3.130 7.518", "Mg 0.000 1.565 1.072"]}}, "path_r2SCAN": {"columns": ["strain_percent", "stress_GPa", "energy_meV_per_atom", "volume_change_percent", "strain_along_x_percent", "strain_along_y_percent", "the_Ru–Ru_bond_that_stretches_most_ang"], "rows": ["0.0 | 0.01 | 0.0 | 0.0 | 0.0 | 0.0 | 2.654", "1.0 | 4.64 | 1.9 | 0.5 | -0.2 | -0.2 | 2.673", "2.5 | 11.0 | 11.8 | 1.3 | -0.6 | -0.6 | 2.703", "5.0 | 20.1 | 44.5 | 2.8 | -1.1 | -1.1 | 2.762", "7.5 | 26.2 | 92.8 | 4.3 | -1.5 | -1.5 | 2.852", "10.0 | 29.7 | 150.5 | 5.8 | -1.9 | -1.9 | 2.951", "12.5 | 30.8 | 211.9 | 7.2 | -2.4 | -2.4 | 3.055", "15.0 | 30.9 | 274.3 | 8.7 | -2.8 | -2.8 | 3.143", "17.5 | 30.3 | 335.7 | 10.1 | -3.2 | -3.2 | 3.225", "20.0 | 29.0 | 394.7 | 11.5 | -3.6 | -3.6 | 3.307"]}, "path_PBEsol_strain_percent_and_stress_GPa": "0.0 0.01; 1.0 4.82; 2.5 11.4; 5.0 20.9; 7.5 27.6; 10.0 31.6; 12.5 33.2; 15.0 33.5; 17.5 32.9; 20.0 31.6", "path_RPBE_strain_percent_and_stress_GPa": "0.0 0.0; 1.0 4.14; 2.5 9.81; 5.0 17.8; 7.5 23.3; 10.0 26.4; 12.5 27.6; 15.0 27.7; 17.5 27.2", "at_the_highest_stress_r2SCAN": {"space_group": "P-6m2 (187)", "stresses_xx_yy_zz_yz_xz_xy_GPa_tension_positive": [-0.03, -0.03, 30.9, 0.0, 0.0, 0.0], "bonds_in_the_cell_with_their_lengths_unstrained_and_here_ang": ["6 Ru–Ru: 2.65 to 3.14", "12 Ru–Ru: 2.69 to 3.13", "6 Ru–Mg: 2.70 to 3.13", "12 Ru–Ru: 2.62 to 2.68", "6 Ru–Ru: 2.62 to 2.67", "6 Ru–Ru: 2.63 to 2.65", "12 Ru–Ru: 2.71 to 2.70", "5 more sets", "6 Ru–Ru: 2.72 to 2.64", "3 Ru–Ru: 2.72 to 2.60", "3 Ru–Ru: 2.67 to 2.55"], "structure": {"cell_ang": [[5.271, 0.0, 0.0], [-2.636, 4.565, 0.0], [0.0, 0.0, 9.858]], "atoms_ang": ["Ru 1.318 0.761 3.970", "Ru 0.000 1.522 6.161", "Ru 1.318 0.761 8.352", "Ru -1.298 3.815 1.232", "Ru 0.000 3.043 3.970", "Ru -1.360 3.780 6.161", "Ru 0.000 3.043 8.352", "Ru 2.636 1.499 1.232", "Ru 3.954 0.761 3.970", "Ru 2.636 1.570 6.161", "Ru 3.954 0.761 8.352", "Ru 1.298 3.815 1.232", "Ru 2.636 3.043 3.385", "Ru 1.360 3.780 6.161", "Ru 2.636 3.043 8.937", "Mg 0.000 1.522 1.232"]}}, "notes_on_the_results": {"doubts": ["At the highest stress, r²SCAN has a state with moments of up to 0.55 μB that is 6.7 meV an atom lower. On the same structure its stress is about 30.1 GPa, against 30.9 without spin."]}, "run_times": ["r²SCAN relaxation of the crystal, in VASP, 2 runs (2 atoms): 38 to 491 s each on 16 vCPUs (AMD EPYC).", "r²SCAN relaxations of the crystal with its guest, in VASP (16 atoms): 3,504 s on 32 vCPUs (Intel Xeon).", "r²SCAN relaxations along the path, in VASP, 13 runs (16 atoms): 923 to 2,257 s each on 32 vCPUs (AMD EPYC, Intel Xeon).", "r²SCAN relaxations along the path, in VASP (2 atoms): 994 s on 16 vCPUs (AMD EPYC).", "r²SCAN phonons and stiffness of the unstrained crystal, in VASP (36 atoms): 9,406 s on 32 vCPUs (AMD EPYC).", "r²SCAN phonons and stiffness of the strained crystal, in VASP, 4 runs (36 atoms): 5,567 to 13,178 s each on 32 vCPUs (AMD EPYC, Intel Xeon).", "r²SCAN relaxation of the crystal, in VASP (16 atoms): 401 s on 32 vCPUs (Intel Xeon).", "r²SCAN single point at the peak, and a trial of moments, in VASP (16 atoms): 1,094 s on 32 vCPUs (AMD EPYC).", "PBEsol relaxation of the crystal, in VASP, 2 runs (16 atoms): 425 to 571 s each on 32 vCPUs (AMD EPYC, Intel Xeon).", "PBEsol relaxations along the path, in VASP, 8 runs (16 atoms): 1,205 to 1,646 s each on 32 vCPUs (AMD EPYC).", "RPBE relaxation of the crystal, in VASP, 2 runs (16 atoms): 313 to 601 s each on 32 vCPUs (AMD EPYC, Intel Xeon).", "RPBE relaxations along the path, in VASP, 9 runs (16 atoms): 788 to 1,871 s each on 32 vCPUs (AMD EPYC, Intel Xeon)."]}